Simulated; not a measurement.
{"material": "P4/mmm TiAl(101) on I-42m Zr₃GeO₈(101)", "family": "metals on semiconductors and insulators", "design": {"substrate": "Zr3GeO8", "film": "TiAl", "fit": 1}, "method": "One abrupt interface between two stoichiometric slabs in vacuum, at 0 K, with the film strained to the substrate. Indices are on the axes of each space group's standard setting. Each crystal was relaxed beforehand in r²SCAN+rVV10 in VASP. The learned potential PET-MAD ranked its faces and endings, and with D3 chose the arrangement, and but for magnetic metals and some other magnets set the film's thinning and inner displacements and each slab's far face, which DFT holds as they are. r²SCAN+rVV10 in our DFT code (PAW, 480 eV, dipole correction) relaxed up to 6 Å on each side of the interface, and the same atoms of each slab alone, for up to three pairs of endings. The values are those of the pair with the highest work of separation less the cost of its two cuts, which is the potential's less what the bare slabs gain in DFT. Band edges are those of the unstrained bulk crystals in HSE06, plus any spin–orbit shift from r²SCAN in VASP, lined up by the atoms' potentials in each slab's middle, and followed to the interface along any field there.", "check_against_measurements": {"summary": "The barriers were compared with published measurements on 249 pairs, whatever face was measured and with a pair's two barriers related by its measured gap, and were 0.45 eV off for electrons and 0.53 for holes (root mean square), with the largest misses on wide gaps. Their differences between two substrates under one metal beat predicting none, though for electrons only narrowly without the gaps of over 5 eV, but those between two metals on one substrate didn't: they were 0.44 eV off against 0.38, though 70% of those measured at 0.2 eV or more had the right sign. The works were compared with those of 62 pairs, mostly from liquid drops on ceramics or glass and then raised by 28% (the median by which the solid metals' calculated surface energies exceed their liquids' measured surface tensions), and were 0.76 J/m² too high on average, most of all on nitrides, SiC and diamond, and their differences were worse than predicting none (1.04 against 0.54 J/m²). The dipole is unchecked. Where two metals' barriers were calculated to differ by 0.65 eV or more, the measured difference was typically a third of that, so a ranking of metals is the calculation's, and may not hold in real contacts. The 25 electron barriers that were calculated at 0.6 eV or less, with 1.5 eV or more for holes, were 0.5 eV too low on average. About a fifth of the library was added after this comparison: most of its magnets, ordered alloys and semimetals, every crystal of over 24 atoms, and those with Pr, Nd or a noble gas. Eleven electron barriers with those metals, seven of them Cr's, were then 0.77 eV off, or 0.43 without Cr on BN, which was 2.2 eV too low. Three more were stopped unfinished.", "properties": {"electron barrier": {"bar": "missed, with an error in a change of substrate of 0.63 eV, against a bar of 0.40 and 1.31 for predicting no change", "least_change_taken_as_resolved": "0.65 eV"}, "hole barrier": {"bar": "missed, with an error in a change of substrate of 0.80 eV, against a bar of 0.40 and 1.71 for predicting no change", "least_change_taken_as_resolved": "0.8 eV"}}, "failed": {"a barrier's change between two metals on one substrate": "an error of 0.44 eV, against a bar of 0.40 and 0.38 for predicting no change", "work of separation": "an error in a change of 1.04 J/m², against a bar of 0.45 and 0.54 for predicting no change"}}, "known_limit": "Against measurements of liquid metals on crystals with a gap, this method's works of separation did worse than predicting no change. They are those of ideal, clean faces, and can be many times the measured ones, above all on diamond, SiC and nitrides. Our DFT code often warns that a k-mesh, which is shifted off Γ, lacks the crystal's symmetry. For 107 bulk crystals with that warning, the HSE06 gaps were within 0.1 eV of VASP's. Its effect on the slabs is untested.", "warnings": ["Nothing tests how far the two crystals would react in time, or whether this interface could be grown. Other faces, endings or oxygen contents can give very different values."], "caution": "Some of these results are doubtful; see the notes after them.", "substrate": {"formula": "Zr3GeO8", "space_group": "I-42m", "lattice_lengths_A": [5.009, 5.009, 10.454], "face": "(101)", "cells_in_the_ending": 1, "outer_planes_before_relaxing": "O, ZrO at 0.6 Å, ZrO at 1.5 Å, O at 1.8 Å (the cut goes through a plane of O₂, and leaves it partly filled, with O)", "on_the_relaxed_bare_face": "each element's outermost atom lies at a depth of 0.0 Å for O, 0.8 Å for Zr and 3.9 Å for Ge", "hse06_gap_eV": 5.72, "r2scan_rvv10_gap_without_spin_orbit_coupling_eV": 4.58, "spin_orbit_coupling_included": true, "bare_ionisation_energy_eV": 7.89, "bare_electron_affinity_eV": 2.18}, "film": {"formula": "TiAl", "space_group": "P4/mmm", "lattice_lengths_A": [2.806, 2.806, 4.061], "face": "(101)", "cells_in_the_ending": 1, "outer_planes_before_relaxing": "TiAl, TiAl at 2.3 Å", "on_the_relaxed_bare_face": "each element's outermost atom lies at a depth of 0.0 Å for Al and 0.1 Å for Ti", "note": "The lattice lengths are the unstrained crystal's, and the bare levels the strained film's.", "bare_work_function_eV": 4.41}, "fit": "4 cells of TiAl(101) on 2 of Zr₃GeO₈(101), with [10-1] along [010], in 58.1 Å² and 136 atoms; the film is strained by +3.3% and +1.5% in the plane and −0.9% along its normal", "values": {"electron_barrier_eV": 1.07, "hole_barrier_eV": 4.65, "work_of_separation_J_per_m2": 2.07, "shortest_distance_across_A": 1.89, "interface_dipole_eV": 1.17}, "standard_errors": {"work_of_separation_J_per_m2": 0.1, "electron_barrier_eV": 0.1, "hole_barrier_eV": 0.1, "interface_dipole_eV": 0.41, "shortest_distance_across_A": 0.02}, "definitions": {"electron_barrier_eV": "The substrate's conduction edge less the Fermi level.", "hole_barrier_eV": "The Fermi level less the substrate's valence edge.", "work_of_separation_J_per_m2": "The energy to part the interface into two relaxed slabs, with the film still strained.", "shortest_distance_across_A": "The shortest distance between an atom of the substrate and one of the film.", "interface_dipole_eV": "How far joining raises the film's levels against the substrate's, from where a common vacuum level puts them.", "standard_errors": "Rough allowances for tied endings, a field in a slab, charge in r²SCAN's bands or a semimetal's gap on the k-mesh. They aren't statistical, and leave out the method's own error."}, "search": ["the learned potential PET-MAD, with D3's dispersion, relaxed 48 placings of 3 pairs of endings, and has a work of separation of 2.40 J/m² for this one", "Zr₃GeO₈ ends, before relaxing and in one cell of its face, in O, ZrO at 0.6 Å, ZrO at 1.5 Å, O at 1.8 Å (the cut goes through a plane of O₂, and leaves it partly filled, with O)", "TiAl ends, before relaxing and in one cell of its face, in TiAl, TiAl at 2.3 Å", "TiAl's (101) is (111) on the fcc-like axes that are often used for it"], "other_endings": ["in the same DFT with Zr₃GeO₈ ending in ZrO, O at 0.3 Å, ZrO at 1.2 Å, O₂ at 1.8 Å, which ranks 0.00 J/m² behind: electron barrier 1.07 eV, hole barrier 4.64 eV, dipole +1.61 eV and work of separation 1.90 J/m², with a bare ionisation energy of 7.44 eV for Zr₃GeO₈ and Al–O nearest across (its joined cell's furthest atom, of Ti, moved 1.02 Å; less sure, for the start of a reaction or of mixing)", "in the same DFT with Zr₃GeO₈ ending in ZrO, O₂ at 0.8 Å, Ge at 1.4 Å, O₂ at 2.0 Å, which ranks 0.02 J/m² behind: electron barrier 0.86 eV, hole barrier 4.85 eV, dipole +1.98 eV and work of separation 1.87 J/m², with a bare ionisation energy of 7.28 eV for Zr₃GeO₈ and Al–O nearest across (its joined cell's furthest atom, of O, moved 0.74 Å)", "another pair of endings ties with the first, in this ranking or in the potential's alone, so its values could have come first"], "bonding": "shortest distance across 1.89 Å (Ti–O, the film's atom first); contacts within 1.17 times their covalent radii and 0.7 Å of both atoms' shortest: Ti–O 10.3 per nm² at 1.89–2.19 Å, Al–O 1.7 per nm² at 2.05 Å, Al–Zr 5.2 per nm² at 2.72–3.34 Å, Ti–Zr 1.7 per nm² at 2.78 Å", "structure": {"cell_A": [[5.009, 0.0, 0.0], [0.0, 11.592, 0.0], [0.0, 0.0, 43.2]], "symbols": "O Ge O O Zr O O Zr O O Zr O O Ge O O Zr O O Zr O O Zr O O Ge O O Zr O O Zr O O Zr O O Ge O O Zr O O Zr O O Zr O O Ge O O Zr O O Zr O O Zr O O Ge O O Zr O O Zr O O Zr O O Ge O O Zr O O Zr O O Zr O O Ge O O Zr O O Zr O O Zr O Ti Al Ti Al Ti Al Ti Al Ti Al Ti Al Ti Al Ti Al Ti Al Ti Al Ti Al Ti Al Ti Al Ti Al Ti Al Ti Al Ti Al Ti Al Ti Al Ti Al", "substrate_atoms": 96, "positions_from_the_learned_potential_A": [[1.06, 2.66, 7.16], [2.06, 3.69, 8.1], [1.58, 5.37, 8.28], [1.59, 0.33, 8.37], [0.09, 1.47, 8.7], [3.67, 3.43, 8.72], [1.11, 3.19, 9.67], [4.99, 5.17, 9.83], [3.52, 1.21, 10.13], [1.05, 0.8, 10.8], [2.56, 2.69, 11.1], [4.06, 4.0, 11.44], [1.45, 4.85, 11.64], [5.0, 0.37, 12.16], [3.94, 1.69, 12.73], [1.52, 2.54, 12.82], [0.0, 3.82, 13.3], [1.07, 0.0, 13.54], [0.99, 5.34, 14.26], [2.5, 1.47, 14.43], [3.49, 3.39, 14.6], [1.07, 2.93, 15.32], [2.5, 4.91, 15.56], [1.52, 0.39, 16.03], [3.94, 1.24, 16.13], [0.0, 2.55, 16.68], [3.94, 3.86, 17.24], [1.52, 4.7, 17.34], [2.5, 0.19, 17.81], [1.07, 2.17, 18.05], [3.49, 1.71, 18.77], [2.5, 3.63, 18.94], [3.49, 5.56, 19.11], [1.11, 5.13, 19.9], [0.02, 1.29, 19.99], [1.55, 2.53, 20.56], [3.95, 3.41, 20.64], [5.0, 4.71, 21.21], [1.48, 0.23, 21.84], [4.09, 1.1, 21.82], [2.55, 2.36, 22.33], [1.05, 4.24, 22.56], [3.49, 3.96, 23.25], [5.0, 0.03, 23.41], [1.24, 1.76, 23.91], [3.7, 1.5, 24.21], [4.99, 3.34, 24.44], [1.58, 4.54, 24.97], [3.57, 8.46, 7.16], [4.56, 9.49, 8.1], [4.09, 11.17, 8.28], [4.09, 6.12, 8.37], [2.6, 7.27, 8.7], [1.16, 9.22, 8.72], [3.62, 8.99, 9.67], [2.49, 10.97, 9.83], [1.02, 7.01, 10.13], [3.55, 6.6, 10.8], [0.06, 8.49, 11.1], [1.56, 9.8, 11.44], [3.95, 10.65, 11.64], [2.49, 6.17, 12.16], [1.44, 7.49, 12.73], [4.02, 8.34, 12.82], [2.5, 9.62, 13.3], [3.57, 5.8, 13.54], [3.49, 11.14, 14.26], [0.0, 7.26, 14.43], [0.99, 9.19, 14.6], [3.57, 8.73, 15.32], [0.0, 10.7, 15.56], [4.02, 6.19, 16.03], [1.44, 7.04, 16.13], [2.5, 8.35, 16.68], [1.44, 9.65, 17.24], [4.02, 10.5, 17.34], [0.0, 5.99, 17.81], [3.57, 7.96, 18.05], [0.99, 7.5, 18.77], [0.0, 9.43, 18.94], [0.99, 11.35, 19.11], [3.59, 10.91, 19.87], [2.51, 7.04, 20.05], [3.97, 8.4, 20.55], [1.39, 9.24, 20.72], [2.51, 10.52, 21.21], [3.98, 6.06, 21.71], [1.58, 6.93, 22.0], [0.0, 8.17, 22.25], [3.54, 10.1, 22.64], [0.87, 9.68, 23.5], [2.53, 5.81, 23.53], [3.83, 7.56, 23.73], [1.62, 7.21, 24.81], [2.56, 9.03, 24.44], [3.03, 10.93, 25.47], [3.46, 1.24, 35.93], [0.93, 2.69, 36.04], [1.84, 1.24, 33.69], [4.35, 2.69, 33.71], [0.22, 1.24, 31.42], [2.72, 2.69, 31.43], [3.53, 1.22, 29.08], [1.1, 2.69, 29.13], [2.37, 1.23, 25.66], [4.46, 2.67, 27.06], [3.46, 4.14, 35.93], [0.93, 5.59, 36.04], [1.84, 4.14, 33.69], [4.35, 5.59, 33.71], [0.22, 4.14, 31.42], [2.72, 5.59, 31.43], [3.59, 4.14, 29.23], [1.08, 5.58, 29.06], [2.07, 4.14, 26.73], [4.38, 5.6, 26.88], [3.46, 7.04, 35.93], [0.93, 8.48, 36.04], [1.84, 7.04, 33.69], [4.35, 8.49, 33.71], [0.22, 7.04, 31.42], [2.72, 8.49, 31.43], [3.58, 7.02, 29.17], [1.11, 8.45, 29.17], [1.96, 7.15, 26.72], [4.49, 8.5, 26.96], [3.46, 9.93, 35.93], [0.93, 11.38, 36.04], [1.84, 9.93, 33.69], [4.35, 11.39, 33.71], [0.22, 9.93, 31.42], [2.72, 11.39, 31.43], [3.67, 9.96, 29.18], [1.09, 11.45, 29.17], [2.05, 10.01, 27.06], [4.61, 11.36, 26.79]], "relaxed_positions_A": [[1.06, 2.66, 7.16], [2.06, 3.69, 8.1], [1.58, 5.37, 8.28], [1.59, 0.33, 8.37], [0.09, 1.47, 8.7], [3.67, 3.43, 8.72], [1.11, 3.19, 9.67], [4.99, 5.17, 9.83], [3.52, 1.21, 10.13], [1.05, 0.8, 10.8], [2.56, 2.69, 11.1], [4.06, 4.0, 11.44], [1.45, 4.85, 11.64], [5.0, 0.37, 12.16], [3.94, 1.69, 12.73], [1.52, 2.54, 12.82], [0.0, 3.82, 13.3], [1.07, 0.0, 13.54], [0.99, 5.34, 14.26], [2.5, 1.47, 14.43], [3.49, 3.39, 14.6], [1.07, 2.93, 15.32], [2.5, 4.91, 15.56], [1.52, 0.39, 16.03], [3.94, 1.24, 16.13], [0.0, 2.55, 16.68], [3.94, 3.86, 17.24], [1.52, 4.7, 17.34], [2.5, 0.19, 17.81], [1.07, 2.17, 18.05], [3.49, 1.71, 18.77], [2.5, 3.63, 18.94], [3.49, 5.56, 19.11], [1.1, 5.12, 19.88], [0.01, 1.3, 20.07], [1.56, 2.51, 20.55], [3.98, 3.4, 20.58], [4.99, 4.7, 21.21], [1.38, 0.22, 21.81], [4.01, 1.09, 21.83], [2.5, 2.37, 22.4], [1.06, 4.23, 22.53], [3.54, 3.97, 23.17], [4.87, 0.02, 23.5], [1.18, 1.72, 23.92], [3.63, 1.57, 24.2], [4.96, 3.35, 24.47], [1.64, 4.44, 24.92], [3.57, 8.46, 7.16], [4.56, 9.49, 8.1], [4.09, 11.17, 8.28], [4.09, 6.12, 8.37], [2.6, 7.27, 8.7], [1.16, 9.22, 8.72], [3.62, 8.99, 9.67], [2.49, 10.97, 9.83], [1.02, 7.01, 10.13], [3.55, 6.6, 10.8], [0.06, 8.49, 11.1], [1.56, 9.8, 11.44], [3.95, 10.65, 11.64], [2.49, 6.17, 12.16], [1.44, 7.49, 12.73], [4.02, 8.34, 12.82], [2.5, 9.62, 13.3], [3.57, 5.8, 13.54], [3.49, 11.14, 14.26], [0.0, 7.26, 14.43], [0.99, 9.19, 14.6], [3.57, 8.73, 15.32], [0.0, 10.7, 15.56], [4.02, 6.19, 16.03], [1.44, 7.04, 16.13], [2.5, 8.35, 16.68], [1.44, 9.65, 17.24], [4.02, 10.5, 17.34], [0.0, 5.99, 17.81], [3.57, 7.96, 18.05], [0.99, 7.5, 18.77], [0.0, 9.43, 18.94], [0.99, 11.35, 19.11], [3.56, 10.9, 19.85], [2.49, 7.03, 20.1], [3.96, 8.39, 20.52], [1.38, 9.23, 20.68], [2.46, 10.55, 21.19], [3.96, 6.06, 21.68], [1.57, 6.96, 22.0], [-0.03, 8.18, 22.24], [3.49, 10.1, 22.58], [0.81, 9.67, 23.47], [2.53, 5.79, 23.56], [3.82, 7.6, 23.73], [1.65, 7.17, 24.83], [2.51, 9.04, 24.41], [3.32, 10.89, 25.34], [3.59, 1.21, 35.92], [1.06, 2.65, 36.04], [1.97, 1.21, 33.69], [4.47, 2.66, 33.71], [0.34, 1.21, 31.42], [2.85, 2.66, 31.42], [3.64, 1.17, 29.08], [1.23, 2.66, 29.12], [2.33, 1.19, 25.72], [4.58, 2.59, 27.05], [3.59, 4.1, 35.92], [1.06, 5.55, 36.04], [1.97, 4.1, 33.69], [4.47, 5.56, 33.71], [0.34, 4.1, 31.42], [2.85, 5.56, 31.42], [3.73, 4.09, 29.21], [1.22, 5.54, 29.05], [2.2, 4.12, 26.69], [4.51, 5.56, 26.85], [3.59, 7.0, 35.92], [1.06, 8.45, 36.04], [1.97, 7.0, 33.69], [4.47, 8.45, 33.71], [0.34, 7.0, 31.42], [2.85, 8.45, 31.42], [3.75, 7.0, 29.13], [1.25, 8.45, 29.15], [2.05, 7.11, 26.74], [4.62, 8.49, 26.94], [3.59, 9.9, 35.92], [1.06, 11.35, 36.04], [1.97, 9.9, 33.69], [4.47, 11.35, 33.71], [0.34, 9.9, 31.42], [2.85, 11.35, 31.42], [3.84, 9.94, 29.14], [1.23, 11.4, 29.14], [2.19, 10.01, 27.0], [4.72, 11.34, 26.76]], "largest_force_eV_per_A": 0.042}, "notes_on_the_results": {"warnings": ["Zr₃GeO₈'s bare levels, and so the dipole, are those of its partly filled plane, and may be far from a real surface's. So may the line-up, where the crystals hardly bond."]}, "run_times": ["structure search with the learned potential PET-MAD and D3 (136 atoms): 584 s on 16 vCPUs (AMD EPYC).", "r²SCAN+rVV10 potentials and edges of a bulk crystal in our DFT code (12 atoms): 9 s on 16 vCPUs (Intel Xeon).", "HSE06 band edges of a bulk crystal in our DFT code (12 atoms): 13 s on 16 vCPUs (AMD EPYC).", "r²SCAN+rVV10 relaxation of a slab in our DFT code, 7 runs (40 to 136 atoms): 32 to 842 s each on 16 vCPUs (AMD EPYC, Intel Xeon).", "r²SCAN+rVV10 single point of a slab in our DFT code, 7 runs (40 to 136 atoms): 58 to 257 s each on 16 vCPUs (AMD EPYC, Intel Xeon)."]}